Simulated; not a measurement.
{"property": "how strain changes a point defect's energies", "host": "α-quartz", "formula": "SiO2", "defect": "Zn on a site of Si", "symbol": "Zn_Si", "method": "Plane-wave PAW DFT, in a supercell of 144 sites with one k-point away from Γ, Gaussian smearing of 0.01 eV and no symmetry, at 0 K and without vibrations, dispersion or spin–orbit coupling. Each charge starts from its own lowest site, structure and spin, which a search of many sites, rebonded shapes and random moves had found in r²SCAN and HSE06, without strain. HSE06 relaxed the atoms to 0.005 eV/Å without strain, and to 0.01 at each strain of the series. DD-r²SCAN, r²SCAN and HSEsol each moved the atoms again, without strain. Each method has its own lattice and elastic constants, and its cutoff's middle is 510 eV in HSE06, 570 eV in DD-r²SCAN, 570 eV in r²SCAN and 570 eV in HSEsol. DD-r²SCAN is a dielectric-dependent global hybrid on r²SCAN, whose 41.7% of exact exchange is the inverse of r²SCAN's optical permittivity. G₀W₀ gives only the slope of the host's gap, on r²SCAN's orbitals and lattice and among 4×4×2 k-points, and warned that its gap or screening isn't converged. Each relaxed cell was searched for lower electronic states, with an open shell's net spin held. A strained one starts from the unstrained structure and magnetic order, so another form may come lower under strain. Dipoles come from the stress less the perfect supercell's, averaged over the defect's own symmetry. Charged formation energies have Kumagai and Oba's correction, with r²SCAN's static permittivity and its slope in the strain. Their dipoles take the band edge's own slope, in place of the program's estimated offset.", "known_error": "Against measurements, and as a share of their mean size, HSE06 missed the volumes of 12 dopants in Si, Ge, GaAs and diamond by 20% on average, the pressure shifts of 16 levels in Si, Ge, GaAs and InP by 19%, and the traceless dipoles of 6 defects in Si and diamond by 26%, with every clear sign right. Most of those levels' shifts are largely the band's own. No other host was checked, and so no oxide or nitride.", "definitions": "Strain and stress are positive in tension. The conventional cell's a lies along x and its b in the plane of x and y, and tensors are listed as xx, yy, zz, yz, xz and xy. The elastic dipole is minus the formation energy's slope in the strain, with the atoms' chemical potentials fixed. The relaxation volume is that energy's slope in the pressure, where 1 Å³ is 6.24 meV/GPa. It's the crystal's change of volume at a fixed number of sites. An atom's listed neighbours are only its nearest, and may leave out bonds that are over about a tenth longer. A charged defect's values depend on where its electrons go, and have the Fermi level tied to the valence band's top unless they name the conduction band. Where a strain splits either edge, dipoles and slopes take its mean, while the series takes the highest valence state and the lowest conduction one. Under biaxial strain the crystal is a film on the named plane with a free face, and under uniaxial stress a bar along the named direction with free sides, both by linear elasticity. Slopes are for the printed orientation under each equivalent plane or direction. The series takes at each sign the one that lowers the energy most, as if the defect could turn. Each charge is oriented and turned by itself, so the difference of two charges' printed slopes needn't be a level's. The values hold only for the printed form and its copies under the host's symmetry. Any form on an unlike site or along an unlike bond wasn't strained, though it can lie close in energy and have slopes of the other sign.", "notes": ["In this host relaxation volumes, and the slopes that follow from them, can depend on the supercell's size. In r²SCAN a larger supercell changed 5 of 14 tested states' relaxation volumes in this host by 12 to 26%.", "A charged state's volume from the pressure series' energies is rough in this host. A level that involves a strongly relaxed state can depend on the cell. ", "By the search it can also take the charge +1 and +2, at which it wasn't strained.", "All the methods share a supercell and k-point that needn't have the host's symmetry. Where an unpaired electron has nearly equal orbitals to choose from, that can pick one or turn the dipole.", "r²SCAN has no value for the charge 0, since an atom moved 0.36 Å from HSE06's structure.", "In HSE06 even the far atoms around the charge 0 moved by a mean 0.14 Å, so its dipole probably depends on the supercell.", "At a volume change of +1.5% in HSE06, the charge 0 may have changed its form, as an atom moved 0.51 Å.", "At a biaxial strain of +1% in HSE06, the charge 0 may have changed its form, as an atom moved 0.49 Å.", "The series has no value for the charge 0 at a biaxial strain of +2%, since the whole supercell distorted, so the strained host may not be stable around it.", "DD-r²SCAN has no value for the charge -1, since an atom moved 0.36 Å from HSE06's structure.", "At a biaxial strain of +1% in HSE06, the charge -1 may have changed its form, as an atom moved 0.28 Å and its spin moved.", "At a biaxial strain of +2% in HSE06, the charge -1 may have changed its form, as an atom moved 0.38 Å and its spin moved."], "host_crystal": {"space_group": "P3_221", "a_b_c_Å": {"HSE06": [4.982, 4.982, 5.467], "DD-r²SCAN": [4.904, 4.904, 5.392], "r²SCAN": [4.919, 4.919, 5.416], "HSEsol": [4.932, 4.932, 5.418]}, "volume_per_atom_Å3": {"HSE06": 13.06, "DD-r²SCAN": 12.48, "r²SCAN": 12.61, "HSEsol": 12.68}, "bulk_modulus_GPa": {"HSE06": 32, "DD-r²SCAN": 36, "r²SCAN": 38, "HSEsol": 31}, "elastic_constants_in_HSE06_GPa": {"C11": 87, "C12": -3, "C13": 7, "C14": 20, "C24": -20, "C33": 94, "C44": 55, "C56": 20, "C66": 45}, "band_gap_eV": {"HSE06": 7.7, "DD-r²SCAN": 10.63, "r²SCAN": 6.61, "HSEsol": 7.73}, "gap_under_pressure_meV_per_GPa": {"HSE06": 105.0, "DD-r²SCAN": 129.0, "r²SCAN": 93.1, "HSEsol": 104.0, "G₀W₀": 77.2}, "dipole_to_add_per_unit_charge_for_the_conduction_band_in_HSE06_eV": [3.5, 3.5, 3.0, 0.0, 0.0, 0.0]}, "states": [{"charge": 0, "net_spin_μB": 0, "structure_in_HSE06": {"point_group_within_0.1_Å": "1", "in_words": "One Zn has 2 O at 1.76 to 1.78 Å, and lies 0.64 Å from a site of Si, which in the perfect crystal has 4 neighbours at a mean 1.61 Å. One O lies between the sites, with 1 O at 1.46 Å and 1 Si at 1.71 Å. One O lies between the sites, with 1 O at 1.46 Å and 1 Si at 1.72 Å. A site of O, which in the perfect crystal has 2 neighbours at a mean 1.61 Å, is empty, with 1 Si at 1.72 Å and 1 Zn at 2.04 Å from its middle. A site of O, which in the perfect crystal has 2 neighbours at a mean 1.61 Å, is empty, with 1 Si at 1.59 Å and 1 Zn at 2.07 Å from its middle. The host's other largest moves are O by 0.56 Å, O by 0.50 Å, O by 0.50 Å and O by 0.49 Å.", "nearest_atoms_Å": ["O 0.02 -0.84 -0.27", "Zn -1.31 0.77 0.21", "O 0.93 0.20 0.19", "Si 1.81 -0.01 1.66", "Si 0.59 -1.81 -1.57", "O -1.20 1.87 -1.16", "O -1.85 -0.02 1.72", "O 1.62 -2.75 -0.83", "O -1.56 3.47 -3.11"]}, "Bader_charges_and_volumes_in_HSE06": "Zn +1.36 e and 13.6 Å³; O -0.83 e and 13.9 Å³; O -0.83 e and 14.2 Å³; the perfect host's O -1.68 e and 18.2 Å³; the perfect host's Si +3.35 e and 2.7 Å³", "elastic_dipole_eV": {"HSE06": [6.6, 8.9, 0.7, -6.9, -3.8, -7.1], "DD-r²SCAN": [4.3, 9.8, -0.4, -9.6, -5.8, -9.1], "HSEsol": [4.4, 9.1, -0.2, -8.4, -5.0, -8.0]}, "relaxation_volume_Å3": {"HSE06": 28.7, "DD-r²SCAN": 22.1, "HSEsol": 24.7}, "slopes_of_the_formation_energy": {"meV_per_%_of_biaxial_strain": {"(0 0 1)": {"HSE06": -154, "DD-r²SCAN": -142, "HSEsol": -135}}, "meV_per_%_of_strain_under_uniaxial_stress": {"[1 0 0]": {"HSE06": -87, "DD-r²SCAN": -69, "HSEsol": -69}, "[1 1 0]": {"HSE06": -15, "DD-r²SCAN": 13, "HSEsol": 4}, "[0 1 0]": {"HSE06": -119, "DD-r²SCAN": -126, "HSEsol": -115}}}}, {"charge": -1, "net_spin_μB": 1, "structure_in_HSE06": {"point_group_within_0.04_Å": "1", "in_words": "One Zn has 4 O at 1.85 to 1.87 Å, and lies on a site of Si, which in the perfect crystal has 4 neighbours at a mean 1.61 Å. The host's other largest moves are O by 0.41 Å, O by 0.40 Å, O by 0.35 Å and O by 0.33 Å. The largest moments, in μB, are 0.20 on O, 0.19 on O, 0.18 on O and 0.17 on O.", "nearest_atoms_Å": ["Zn 0.00 0.00 0.00", "O -0.79 1.57 -0.58", "O 1.76 0.13 0.55", "O 0.03 -1.20 -1.43", "O -1.02 -0.58 1.45", "O -2.56 3.28 -1.31"]}, "Bader_charges_and_volumes_in_HSE06": "Zn +1.52 e and 10.1 Å³", "elastic_dipole_eV": {"HSE06": [4.0, 1.5, 1.6, 1.0, -1.8, -2.2], "r²SCAN": [4.2, 1.9, 2.1, 0.9, -1.5, -1.8], "HSEsol": [3.6, 1.4, 1.4, 1.0, -1.8, -1.9]}, "relaxation_volume_Å3": {"HSE06": 12.1, "r²SCAN": 11.7, "HSEsol": 11.2}, "relaxation_volume_with_the_Fermi_level_at_the_conduction_band_Å3": {"HSE06": -4.7, "r²SCAN": -3.2, "HSEsol": -5.5}, "slopes_of_the_formation_energy": {"meV_per_%_of_biaxial_strain": {"(0 0 1)": {"HSE06": -53, "r²SCAN": -56, "HSEsol": -48}}, "meV_per_%_of_strain_under_uniaxial_stress": {"[1 0 0], [0 1 0]": {"HSE06": -35, "r²SCAN": -32, "HSEsol": -29}, "[1 1 0]": {"HSE06": -6, "r²SCAN": -5, "HSEsol": -6}}}}, {"charge": -2, "net_spin_μB": 0, "structure_in_HSE06": {"point_group_within_0.1_Å": "2", "in_words": "One Zn has 4 O at 1.91 to 1.92 Å, and lies 0.15 Å from a site of Si, which in the perfect crystal has 4 neighbours at a mean 1.61 Å. The host's other largest moves are O by 0.49 Å, O by 0.48 Å, O by 0.35 Å and O by 0.34 Å.", "nearest_atoms_Å": ["Zn 0.00 0.00 0.00", "O -0.69 1.68 -0.59", "O 1.80 0.28 0.57", "O -0.05 -1.28 -1.42", "O -1.07 -0.69 1.43", "O -2.61 3.25 -1.33"]}, "Bader_charges_and_volumes_in_HSE06": "Zn +1.41 e and 10.6 Å³", "elastic_dipole_eV": {"HSE06": [4.8, 1.6, 0.6, 0.8, -1.4, -2.7], "DD-r²SCAN": [5.0, 2.0, 0.8, 0.9, -1.6, -2.6], "r²SCAN": [4.8, 2.1, 0.9, 0.9, -1.5, -2.3], "HSEsol": [4.2, 1.5, 0.2, 0.9, -1.6, -2.4]}, "relaxation_volume_Å3": {"HSE06": 12.3, "DD-r²SCAN": 12.2, "r²SCAN": 11.5, "HSEsol": 10.9}, "relaxation_volume_with_the_Fermi_level_at_the_conduction_band_Å3": {"HSE06": -21.4, "DD-r²SCAN": -29.2, "r²SCAN": -18.3, "HSEsol": -22.4}, "slopes_of_the_formation_energy": {"meV_per_%_of_biaxial_strain": {"(0 0 1)": {"HSE06": -63, "DD-r²SCAN": -69, "r²SCAN": -67, "HSEsol": -57}}, "meV_per_%_of_strain_under_uniaxial_stress": {"[1 0 0], [0 1 0]": {"HSE06": -43, "DD-r²SCAN": -43, "r²SCAN": -40, "HSEsol": -37}, "[1 1 0]": {"HSE06": -4, "DD-r²SCAN": -3, "r²SCAN": -3, "HSEsol": -3}}}}], "levels": [{"transition": "(0/-1)", "above_the_valence_band_eV": {"HSE06": 2.37, "HSEsol": 2.41}, "growth_of_its_distance_from_the_valence_band_meV_per_GPa": {"HSE06": -104, "HSEsol": -84}, "growth_of_its_distance_from_the_conduction_band_meV_per_GPa": {"HSE06": 209, "HSEsol": 188}}, {"transition": "(-1/-2)", "above_the_valence_band_eV": {"HSE06": 3.2, "r²SCAN": 2.82, "HSEsol": 3.22}, "growth_of_its_distance_from_the_valence_band_meV_per_GPa": {"HSE06": 1, "r²SCAN": -1, "HSEsol": -2}, "growth_of_its_distance_from_the_conduction_band_meV_per_GPa": {"HSE06": 104, "r²SCAN": 94, "HSEsol": 106}}], "agreement_of_the_methods": "Each of the defect's volumes and slopes has 2 to 4 methods. Of the 16 that aren't close to zero, they differ on the sign of 1 (the uniaxial slope for the charge 0 on [1 1 0]), and their range is a median 16% of the largest size. They agree on the order of the charges' volumes.", "series_in_HSE06": {"hydrostatic_pressure": {"volume_change_%": [-1.5, 0.0, 1.5], "pressure_GPa": [0.52, 0.0, -0.45], "band_gap_eV": [7.754, 7.702, 7.649], "charge_0": {"change_in_formation_energy_meV": [82, 0, -95], "mean_distance_from_Zn_to_its_2_nearest_O_Å": [1.772, 1.773, 1.777]}, "charge_-1": {"change_in_formation_energy_meV": [36, 0, -37], "mean_distance_from_Zn_to_its_4_nearest_O_Å": [1.856, 1.858, 1.861]}, "charge_-2": {"change_in_formation_energy_meV": [38, 0, -41], "mean_distance_from_Zn_to_its_4_nearest_O_Å": [1.911, 1.912, 1.913]}, "(0/-1)_above_the_valence_band_eV": [2.322, 2.368, 2.427], "(-1/-2)_above_the_valence_band_eV": [3.204, 3.202, 3.198]}, "biaxial_strain_on_(0 0 1)": {"strain_%": [-2.0, -1.0, 0.0, 1.0, 2.0], "stress_GPa": [-1.82, -0.88, 0.0, 0.78, 1.53], "volume_change_per_unit_strain": 1.85, "band_gap_eV": [7.834, 7.768, 7.702, 7.633, 7.55], "rise_of_the_valence_top_beyond_its_mean_slope_meV": [-1, -1, 0, 4, 21], "charge_0": {"change_in_formation_energy_meV": [281, 147, 0, -168, null], "mean_distance_from_Zn_to_its_2_nearest_O_Å": [1.773, 1.773, 1.773, 1.776, null]}, "charge_-1": {"change_in_formation_energy_meV": [100, 51, 0, -66, -187], "mean_distance_from_Zn_to_its_4_nearest_O_Å": [1.852, 1.855, 1.858, 1.896, 1.908]}, "charge_-2": {"change_in_formation_energy_meV": [123, 62, 0, -70, -161], "mean_distance_from_Zn_to_its_4_nearest_O_Å": [1.909, 1.91, 1.912, 1.914, 1.916]}, "(0/-1)_above_the_valence_band_eV": [2.187, 2.272, 2.368, 2.47, null], "(-1/-2)_above_the_valence_band_eV": [3.225, 3.214, 3.202, 3.199, 3.229]}, "uniaxial_stress_along_[1 0 0]_unless_another_is_named": {"strain_%": [-1.0, 0.0, 1.0], "stress_GPa": [-0.8, 0.0, 0.8], "volume_change_per_unit_strain": 0.89, "band_gap_eV": [7.733, 7.702, 7.657], "rise_of_the_valence_top_beyond_its_mean_slope_meV": [0, 0, 13], "charge_0": {"direction": ["[1 1 0]", null, "[0 1 0]"], "change_in_formation_energy_meV": [12, 0, -115], "mean_distance_from_Zn_to_its_2_nearest_O_Å": [1.774, 1.773, 1.775]}, "charge_-1": {"direction": ["[1 1 0]", null, "[1 0 0]"], "change_in_formation_energy_meV": [6, 0, -49], "mean_distance_from_Zn_to_its_4_nearest_O_Å": [1.857, 1.858, 1.861]}, "charge_-2": {"direction": ["[1 1 0]", null, "[1 0 0]"], "change_in_formation_energy_meV": [5, 0, -73], "mean_distance_from_Zn_to_its_4_nearest_O_Å": [1.912, 1.912, 1.914]}, "(0/-1)_above_the_valence_band_eV": [2.362, 2.368, 2.434], "(-1/-2)_above_the_valence_band_eV": [3.201, 3.202, 3.179]}}, "run_times": ["HSE06 relaxation and search for lower states of the perfect supercell, in the DFT code (144 atoms): 24 s on one H200.", "HSE06 relaxation and search for lower states, in the DFT code, 3 runs (144 atoms): 22 to 37 s each on one H200.", "HSE06 relaxations and searches for lower states under strain of the perfect supercell, in the DFT code, 2 runs (144 atoms): 36 to 37 s each on one H100.", "HSE06 relaxations and searches for lower states under strain of the perfect supercell, in the DFT code, 3 runs (144 atoms): 38 to 68 s each on one H200.", "HSE06 relaxations and searches for lower states under strain, in the DFT code, 3 runs (144 atoms): 133 to 169 s each on one H200.", "DD-r²SCAN relaxation and search for lower states of the perfect supercell, in the DFT code (144 atoms): 47 s on one H200.", "DD-r²SCAN relaxation and search for lower states, in the DFT code, 3 runs (144 atoms): 33 to 109 s each on one H200.", "r²SCAN relaxation and search for lower states of the perfect supercell, in the DFT code (144 atoms): 97 s on 8 vCPUs (AMD EPYC).", "r²SCAN relaxation and search for lower states, in the DFT code, 3 runs (144 atoms): 162 to 311 s each on 8 vCPUs (AMD EPYC, Intel Xeon).", "HSEsol relaxation and search for lower states of the perfect supercell, in the DFT code (144 atoms): 46 s on one H200.", "HSEsol relaxation and search for lower states, in the DFT code, 3 runs (144 atoms): 33 to 51 s each on one H200."]}